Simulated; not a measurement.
{"series": "Pairs of Ga on a site of Al with a defect on a site of O in θ-Al2O3, at the charge -1", "what_changes": "the partner", "about": "These values are gathered from the members' own records, and the series may have further members that aren't given here. A pair of members is compared in the methods that have both. The methods disagree on it if two put it in opposite orders, each by more than any stated margin, and it's otherwise too close to tell if one is within that margin. Signs are counted likewise. A percentage is null where the mean size is within the margin. Agreement between methods doesn't show that they're right.", "quantities": [{"quantity": "the relaxation volume with the Fermi level tied to the valence band's edge, in Å³", "methods_and_checks": ["Plane-wave PAW DFT, from supercells' stresses, with each method on its own lattice. Against measurements, and as a share of their mean size, HSE06 missed the volumes of 12 dopants in Si, Ge, GaAs and diamond by 20% on average, the pressure shifts of 16 levels in Si, Ge, GaAs and InP by 19%, and the traceless dipoles of 6 defects in Si and diamond by 26%, with every clear sign right. Most of those levels' shifts are largely the band's own. No other host was checked, and so no oxide or nitride."], "members": [{"member": "F on a site of O", "HSE06": 7.4, "DD-r²SCAN": 7.0, "r²SCAN": 7.3}, {"member": "N on a site of O", "HSE06": 6.0, "DD-r²SCAN": 5.8, "r²SCAN": 6.0}, {"member": "a vacancy of O", "HSE06": 2.8, "DD-r²SCAN": 2.4, "r²SCAN": 2.7}], "agreement": {"margin": 0.7, "all methods": {"on_each_member's_sign": {"agree": 3, "disagree": 0}, "on_each_pair's_order": {"agree": 3, "disagree": 0}}, "DD-r²SCAN against HSE06": {"on_each_member's_sign": {"agree": 3, "disagree": 0}, "on_each_pair's_order": {"agree": 3, "disagree": 0}, "mean_difference": -0.333, "mean_absolute_difference_as_percent_of_the_mean_size": 6.2, "mean_absolute_difference_in_changes_between_members_as_percent_of_their_mean_size": 4.3}, "r²SCAN against HSE06": {"on_each_member's_sign": {"agree": 3, "disagree": 0}, "on_each_pair's_order": {"agree": 3, "disagree": 0}, "mean_difference": -0.0667, "mean_absolute_difference_as_percent_of_the_mean_size": 1.2, "mean_absolute_difference_in_changes_between_members_as_percent_of_their_mean_size": 2.2}}}]}